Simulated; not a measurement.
{"formula": "AgCrF7", "space_group": "Pnma", "property": "surface energy and band edges", "of": {"face": "(0 0 1)", "termination": "Ag, with 3 F at 0.60 Å beneath it as cut"}, "method": {"name": "r²SCAN on a slab, with HSE06 for the band edges that are marked so", "program": "dft"}, "notes": ["The cut parts a slightly buckled plane of atoms, and a face that ends in the whole plane can have very different values.", "The cut breaks 11.3 Ag–F (2.03 to 2.44 Å) bonds per nm², for the two new faces together.", "The slab is bare and stoichiometric. A learned potential (PET-OMat) chose its cut and starting positions, from which r²SCAN relaxed it, with its middle held.", "The remaining notes are on the crystal's structure and ground state.", "r²SCAN can choose the wrong magnetic order, or give one to a crystal that really has none."], "caution": "Some of these results are doubtful; see the notes after them.", "structure": {"cell": {"a": 7.7, "b": 6.898, "c": 9.876}, "sites": [["Ag", "4c", 0.1489, 0.25, 0.2419], ["Cr", "4c", 0.3062, 0.25, 0.5624], ["F", "4c", 0.1066, 0.25, 0.6357], ["F", "4c", 0.4019, 0.25, 0.1865], ["F", "4c", 0.5144, 0.25, 0.4898], ["F", "8d", 0.1199, 0.5667, 0.1784], ["F", "8d", 0.2418, 0.0711, 0.4425]], "relaxed_in": "r²SCAN", "starting_structure": "a guess, made by putting other elements into another crystal's structure, and relaxing or resizing it with learned potentials", "slab": {"atoms": 108, "thickness_A": 29.6, "surface_cell": {"a": 6.9, "b": 7.7, "gamma": 90.0}}}, "values": {"surface_energy_J_per_m2": null, "ionisation_energy_eV": null, "electron_affinity_eV": null}, "ground_state": {"method": "r²SCAN", "program": "dft", "energy_above_hull_meV_per_atom": 10, "magnetic_order": "antiferromagnetic"}, "notes_on_the_results": {"notes": ["The slab, or the cell that it's set against, may not have kept the crystal's state of spins and orbitals, since the slab has under a quarter of that cell's gap. So its figures are unreliable, and none is given as a value.", "The remaining notes are on the crystal's structure and ground state.", "Without a U, the gap in r²SCAN of a compound with moments on an open d shell can be several times too narrow."], "on_the_method": {"known_error": "None applies, since it gives no value."}}, "run_times": {"this_property": ["The learned potential PET-OMat, first guess at the structure, which DFT may not use (36 atoms): 11 s on 4 vCPUs (AMD EPYC).", "The learned potential PET-OMat, screening and relaxations of candidate slabs, 4 runs: from 2.5 min (at most 96 atoms, 1 face) to 16 min (at most 200 atoms, 8 faces) on 16 vCPUs, summing to 29 min.", "r²SCAN relaxation in a fixed cell, 12 runs (spin-polarised, cell with vacuum): from 2.7 min (72 atoms, 9 k-points, 10 steps) to 62 min (108 atoms, 18 k-points, 12 steps) on 16 vCPUs, summing to 2.6 h.", "r²SCAN single point, 19 runs (spin-polarised): from 32 s (36 atoms, 60 k-points) to 15 min (108 atoms, 20 k-points, cell with vacuum) on 16 vCPUs, summing to 82 min.", "r²SCAN single point with band energies, 7 runs (spin-polarised): from 15 s (36 atoms, 3×3×3 k-mesh, bands at 1 k-point) to 17 min (108 atoms, 20 k-points, bands at 16 k-points, cell with vacuum) on 16 vCPUs, summing to 57 min.", "HSE06 single point with band energies (36 atoms, 3×3×3 k-mesh, bands at 4 k-points, spin-polarised): 75 s on 32 vCPUs (AMD EPYC).", "HSE06 single point (72 atoms, 9 k-points, spin-polarised, cell with vacuum): 23 min on 32 vCPUs (Intel Xeon).", "HSE06 single point, 4 runs (72 atoms, spin-polarised, cell with vacuum): from 12 min to 32 min (both of those: 6 k-points) on 16 vCPUs, summing to 90 min.", "Together these used 124 vCPU-hours.", "These runs were for 5 cuts of its faces together."]}}